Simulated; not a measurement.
{"series": "Diffusion of Sc along grain boundaries of Mo (bcc)", "what_changes": "the boundary", "about": "These values are gathered from the members' own records, and the series may have further members that aren't given here. A pair of members is compared in the methods that have both. The methods disagree on it if two put it in opposite orders, each by more than any stated margin, and it's otherwise too close to tell if one is within that margin. Signs are counted likewise. A percentage is null where the mean size is within the margin. Agreement between methods doesn't show that they're right.", "quantities": [{"quantity": "activation energy in the easiest direction, in eV", "methods_and_checks": ["r²SCAN forms and saddles in the DFT code, from a learned potential's search, with the other methods as single points on those structures, scaled to their own lattices. They're at 0 K, with one defect in a small periodic cell. Each activation energy counts from the lowest state in its own cell, so a boundary that binds the mover can have a higher one than the crystal and still carry more. H, B, C, N and O were made to travel only as interstitials. This sort missed its lab check, of activation energies in metals. Differences between guests in one metal were off by 0.41 eV, or 148% of their measured size. Differences between metals' self-diffusion were off by 0.50 eV, or 54% of their measured size. Most guests' measurements are of the triple product, which includes segregation, and were compared with the route's top over the guest in the perfect crystal. The median of three of our higher-energy boundaries stood for a polycrystal. Each was taken in its easiest direction, though a real polycrystal needs the harder ones too."], "members": [{"member": "Σ3 (112)[1-10] symmetric tilt boundary", "r²SCAN": 4.01, "PBEsol": 3.88, "RPBE": 3.61}, {"member": "Σ5 (310)[001] symmetric tilt boundary", "note": "For Sc as an interstitial, or on a site beside an interstitial Mo atom, at the boundary: its highest hop along [001] moves 5 atoms at once, by 9.0 Å in all, in a cell only 9.3 Å wide, so its barrier may depend on that width.", "r²SCAN": 2.88, "PBEsol": 2.74, "RPBE": 2.63}, {"member": "Σ3 (111)[1-10] symmetric tilt boundary", "r²SCAN": 2.83, "PBEsol": 2.65, "RPBE": 2.62}, {"member": "Σ9 (114)[1-10] symmetric tilt boundary", "r²SCAN": 3.76, "PBEsol": 3.79, "RPBE": 3.48}, {"member": "Σ5 (210)[001] symmetric tilt boundary", "note": "For Sc in place of Mo, with one Mo vacancy, at the boundary: its highest hop along [001] moves 6 atoms at once, by 9.7 Å in all, in a cell only 7.0 Å wide, so its barrier may depend on that width.", "r²SCAN": 3.15, "PBEsol": 3.14, "RPBE": 2.96}], "agreement": {"margin": 0.05, "all methods": {"on_each_member's_sign": {"agree": 5, "disagree": 0}, "on_each_pair's_order": {"agree": 9, "disagree": 0, "too_close_to_tell": 1}}, "PBEsol against r²SCAN": {"on_each_member's_sign": {"agree": 5, "disagree": 0}, "on_each_pair's_order": {"agree": 9, "disagree": 0, "too_close_to_tell": 1}, "mean_difference": -0.086, "mean_absolute_difference_as_percent_of_the_mean_size": 2.9, "mean_absolute_difference_in_changes_between_members_as_percent_of_their_mean_size": 17.0}, "RPBE against r²SCAN": {"on_each_member's_sign": {"agree": 5, "disagree": 0}, "on_each_pair's_order": {"agree": 9, "disagree": 0, "too_close_to_tell": 1}, "mean_difference": -0.266, "mean_absolute_difference_as_percent_of_the_mean_size": 8.0, "mean_absolute_difference_in_changes_between_members_as_percent_of_their_mean_size": 15.1}}}, {"quantity": "segregation energy of the lowest state, in eV (negative where it's bound)", "methods_and_checks": ["r²SCAN forms and saddles in the DFT code, from a learned potential's search, with the other methods as single points on those structures, scaled to their own lattices. They're at 0 K, with one defect in a small periodic cell. Each activation energy counts from the lowest state in its own cell, so a boundary that binds the mover can have a higher one than the crystal and still carry more. H, B, C, N and O were made to travel only as interstitials. This sort missed its lab check, of activation energies in metals. Differences between guests in one metal were off by 0.41 eV, or 148% of their measured size. Differences between metals' self-diffusion were off by 0.50 eV, or 54% of their measured size. Most guests' measurements are of the triple product, which includes segregation, and were compared with the route's top over the guest in the perfect crystal. The median of three of our higher-energy boundaries stood for a polycrystal. Each was taken in its easiest direction, though a real polycrystal needs the harder ones too."], "members": [{"member": "Σ3 (112)[1-10] symmetric tilt boundary", "r²SCAN": 0.0, "PBEsol": 0.04, "RPBE": 0.01}, {"member": "Σ5 (310)[001] symmetric tilt boundary", "note": "For Sc as an interstitial, or on a site beside an interstitial Mo atom, at the boundary: its highest hop along [001] moves 5 atoms at once, by 9.0 Å in all, in a cell only 9.3 Å wide, so its barrier may depend on that width.", "r²SCAN": -0.33, "PBEsol": -0.28, "RPBE": -0.31}, {"member": "Σ3 (111)[1-10] symmetric tilt boundary", "r²SCAN": -0.45, "PBEsol": -0.32, "RPBE": -0.4}, {"member": "Σ9 (114)[1-10] symmetric tilt boundary", "r²SCAN": -1.38, "PBEsol": -1.27, "RPBE": -1.31}, {"member": "Σ5 (210)[001] symmetric tilt boundary", "note": "For Sc in place of Mo, with one Mo vacancy, at the boundary: its highest hop along [001] moves 6 atoms at once, by 9.7 Å in all, in a cell only 7.0 Å wide, so its barrier may depend on that width.", "r²SCAN": -0.6, "PBEsol": -0.47, "RPBE": -0.55}], "agreement": {"margin": 0.05, "all methods": {"on_each_member's_sign": {"agree": 4, "disagree": 0, "too_close_to_tell": 1}, "on_each_pair's_order": {"agree": 9, "disagree": 0, "too_close_to_tell": 1}}, "PBEsol against r²SCAN": {"on_each_member's_sign": {"agree": 4, "disagree": 0, "too_close_to_tell": 1}, "on_each_pair's_order": {"agree": 9, "disagree": 0, "too_close_to_tell": 1}, "mean_difference": 0.092, "mean_absolute_difference_as_percent_of_the_mean_size": 16.7, "mean_absolute_difference_in_changes_between_members_as_percent_of_their_mean_size": 8.6}, "RPBE against r²SCAN": {"on_each_member's_sign": {"agree": 4, "disagree": 0, "too_close_to_tell": 1}, "on_each_pair's_order": {"agree": 10, "disagree": 0}, "mean_difference": 0.04, "mean_absolute_difference_as_percent_of_the_mean_size": 7.2, "mean_absolute_difference_in_changes_between_members_as_percent_of_their_mean_size": 5.0}}}, {"quantity": "activation energy in the easiest direction less the perfect crystal's, in eV"}, {"quantity": "activation energy of that mover's dilute flux in the easiest direction less the perfect crystal's, in eV (with the segregation energy counted)"}]}